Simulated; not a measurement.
{"formula": "Gd(NH3)Br3", "space_group": "P-1", "property": "magnetic ordering temperature, exchange couplings and magnons", "method": {"name": "r²SCAN+rVV10 fit to collinear orders' energies, with a classical Monte Carlo", "program": "The DFT code and UppASD 6.0.2", "known_error": "Our tests had too few crystals with such spins to give its error."}, "notes": ["These values belong to the calculated collinear order, which may well not be the real one, and another order would have others.", "The couplings are from the energies of collinear orders, with the relaxed crystal held. 17 runs were made, in cells of up to 64 atoms. The k-meshes have 8 to 18 points.", "The Curie–Weiss temperature is much rougher than an ordering temperature, and can have the wrong sign where couplings compete.", "A coupling's neighbours are the number of such pairs that an atom of its first site has, on average.", "With the same couplings, quantum spins S would have mean-field and Curie–Weiss temperatures (S + 1)/S times as large as these classical ones.", "The model leaves out the spins' dipolar energy, which matters where they order at a few kelvin.", "An element's sites are numbered as they come in the structure.", "The remaining notes are on the crystal's structure and ground state.", "The gap in r²SCAN+rVV10 is typically 20 to 30% too narrow, by our tests.", "r²SCAN+rVV10 can choose the wrong magnetic order, or give one to a crystal that really has none."], "caution": "Some of these results are doubtful; see the notes after them.", "structure": {"cell": {"a": 7.589, "b": 9.864, "c": 9.822, "alpha": 72.7, "beta": 79.04, "gamma": 76.86}, "sites": [["Gd", "2i", 0.0761, 0.2015, 0.4448], ["Gd", "2i", 0.4043, 0.3039, 0.0465], ["N", "2i", 0.2928, 0.2855, 0.5421], ["N", "2i", 0.2885, 0.8005, 0.048], ["H", "2i", 0.1861, 0.7748, 0.0121], ["H", "2i", 0.2817, 0.3954, 0.5095], ["H", "2i", 0.2766, 0.2584, 0.6522], ["H", "2i", 0.2645, 0.7669, 0.158], ["H", "2i", 0.2658, 0.9109, 0.0219], ["H", "2i", 0.4257, 0.245, 0.5118], ["Br", "2i", 0.0866, 0.439, 0.1996], ["Br", "2i", 0.0985, 0.9521, 0.6812], ["Br", "2i", 0.2395, 0.6654, 0.4279], ["Br", "2i", 0.2176, 0.1796, 0.9188], ["Br", "2i", 0.408, 0.0688, 0.2966], ["Br", "2i", 0.4053, 0.5586, 0.8191]], "relaxed_in": "r²SCAN+rVV10", "starting_structure": "a guess, made by putting other elements into another crystal's structure, and relaxing or resizing it with learned potentials"}, "values": {"neel_temperature_K": null, "mean_field_temperature_K": null, "curie_weiss_temperature_K": -4.0, "model_keeps_the_order": null, "magnon_bandwidth_meV": null, "mean_spins_with_what_they_induce_μB": {"Gd1": 7.0, "Gd2": 7.0}, "chief_couplings": [{"pair": "Gd1–Gd1", "distance_Å": 4.17, "neighbours": 1, "spins": "opposed", "J_meV": -0.48}, {"pair": "Gd1–Gd2", "distance_Å": 4.2, "neighbours": 1, "spins": "opposed", "J_meV": -0.52}, {"pair": "Gd1–Gd2", "distance_Å": 6.71, "neighbours": 1, "spins": "parallel", "J_meV": -0.01}, {"pair": "Gd2–Gd2", "distance_Å": 4.23, "neighbours": 1, "spins": "opposed", "J_meV": -0.53}]}, "ground_state": {"method": "r²SCAN+rVV10", "program": "dft", "energy_above_hull_meV_per_atom": 11, "magnetic_order": "antiferromagnetic", "kind_of_order_is_decided_in_this_method": false}, "notes_on_the_results": {"notes": ["They are fitted to E = −Σ J e·e over pairs of unit vectors, so a positive J favours parallel spins. There are 7 couplings, out to 6.7 Å, which take in those of longer bonds. Of the couplings, 3 are too small to tell from none, and taken as none. The fit misses the energies by 0.01 meV per spin, where those energies span 1.0 meV per spin.", "All of one atom's couplings add up to: Gd1 +0.99, Gd2 +1.04 meV. In such a sum each counts as positive where it favours this order. In the model, parallel spins lie 1.0 meV per spin above this order, with the structure held.", "Cooled in UppASD, the model ends in a spiral or canted state, 0.01 meV per spin below this order. That gain is 1.8% of the cooled state's energy. In that state the Gd1–Gd2 pairs at 6.71 Å that are parallel in this order have a mean cosine of −1.00. The gain is under twice what the fit misses its own energies by, so it doesn't show which state is really lower.", "In a classical Monte Carlo (UppASD) the cooled state orders at 0.38 K, against 4.0 K in mean field. Since that state isn't the collinear order that was calculated, neither of its temperatures is given as a value. In one direction its order has next to no stiffness, since its layers or chains are hardly coupled or since couplings cancel, and a lone layer or chain of such spins never quite orders. So the Monte Carlo's figure is only an estimate: the temperature at which the order spreads across the finite sample that was simulated, or across one of its layers. Whether and where the real crystal orders would depend on its anisotropy and on quantum fluctuations, which are left out.", "The remaining notes are on the crystal's structure and ground state.", "The magnetic order is undecided, since the lowest states are too close to rank with confidence."]}, "run_times": {"this_property": ["r²SCAN+rVV10 single point, 17 runs (spin-polarised): from 8 s (32 atoms, 18 k-points) to 45 s (64 atoms, 8 k-points) on 16 vCPUs, summing to 6.7 min.", "UppASD, classical Heisenberg Monte Carlo temperature scan with the model's ground state (4 spins and 6 couplings per cell, supercells of some thousands of spins): 44 s on 16 vCPUs (Intel Xeon).", "Together these used 2.0 vCPU-hours."]}}